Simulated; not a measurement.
{"property": "local vibrational modes of a defect", "host": "zinc-blende GaP", "formula": "GaP", "defect": "N on a site of P paired with Zn on a site of Ga", "symbol": "N_P–Zn_Ga", "charge": "-1", "space_group_of_the_host": "F-43m", "series": ["Local modes of N on a site of P paired with another defect, in zinc-blende GaP", "Local modes of N_P–Zn_Ga in zinc-blende GaP, by charge", "Local modes of N_P–Zn_Ga(-1) across hosts"], "method": "Every value is calculated by DFT, and not measured, in the plane-wave PAW program VASP 6.6.1, and is in the meta-GGA r²SCAN unless it's under another method's name. The cell has 64 sites, on the lattice of r²SCAN in our DFT code, with a shifted 2×2×2 k-mesh, a cutoff of 500 eV and the PAW files Ga_d_GW, N_GW_new, P_GW and Zn_GW. Its charge has a uniform background, and its forces no correction for that. Each run began with a rough one in PBEsol, from neutral atoms, whose mismatch in charge can set off a BRMIX warning there. The form and spin that it starts from were the lowest at this charge in HSE06, in a search of many sites, shapes and spins in our DFT code, on an earlier build, in which this charge is stable for some Fermi levels. That leaves out states whose carrier spreads into the host's bands. Such a search misses a lower form in about 4% of cases. r²SCAN relaxed that start, and moved the light atom (N#1) by ±0.02 Å along three axes. The other force constants began as the perfect supercell's in r²SCAN, with guessed springs for new bonds. Those that a local mode needs were then calculated, by further moves along it, until at least 95% of it lay along calculated moves. That analysis is by our own code. To compare methods, r²SCAN, the screened hybrid HSE06 and the GGAs PBEsol and RPBE were each set to relax the defect in a cell of 64 sites with one k-point, and to move it there along the highest of those modes, up to three (only the highest of a degenerate set), allowing for a small change in their shape. All keep that one lattice. Each method's own would change its values. There is no dispersion term, spin–orbit coupling, temperature or zero-point expansion of the lattice.", "lab_check": "For modes of heavier atoms, r²SCAN passed a check against 45 measured lines in semiconductors, with none in an oxide. It found no mode for one. Its harmonic values of the rest were 2.0% off on average and 9% at worst, and its changes between defects in one host were 8% off, with the right sign in 269 of the 270 that were over 3%. HSE06 was about 2% off, and PBEsol and RPBE 3 to 4% too low. Over both H and heavier atoms, 45 isotope shifts were 4.6% off. Most of the measured lines were read in abstracts, reviews and tables, and no mode in a gap of the host's bands was among them.", "known_error": "No larger cell was tried in this host. In silicon, a cell of this size with this k-mesh mostly gave wavenumbers up to 3% lower than one of 216 sites, and another structure for H beside Pt or Ag. Harder PAW files at 950 eV changed 115 defects' modes by 0.5% on average and 7% at most. Moving every atom changed three defects' by at most 0.2%. A mode near a band's edge can count as local in one cell and not in another, and one can be missed if it's weakly localised, above all in a gap, or if it lies mostly on a displaced neighbour. Under 1,000 cm⁻¹ HSE06's values, which come from its forces, are now and then rough. ", "definitions": "A local mode here lies outside the perfect crystal's phonon bands (over 1% above their top, or in a gap and 2.5% clear of them), and has at least 30% of its kinetic energy on the light atoms and their neighbours. The defect's other atoms may have modes of their own, which are given apart, and only where they were calculated and lie over 2% above the bands. The point group is that of the atoms within about 3 Å of the defect, to 0.05 Å. Modes that it makes degenerate are given as one, at their mean, since the cell's shape and its k-points can split them, and can lower the point group too. Wavenumbers are harmonic unless they're called anharmonic, and are for each element's commonest isotope. Whether a mode shows in infrared absorption or Raman scattering isn't calculated. A light atom's force constants and own wavenumbers are with every other atom held, along its three principal axes, and aren't lines of a spectrum. Its quartiles are those of the wavenumbers among which its kinetic energy along that axis is shared once all atoms move. Inside the host's bands these are rough, since they rest mostly on the perfect crystal's force constants, and are no sharp lines. A small v is a vacancy.", "structure_in_r²SCAN": {"shape": "One N lies on a 4-fold site of P, with 3 Ga at 2.02 Å and 1 Zn at 2.14 Å. One Zn lies 0.32 Å from a 4-fold site of Ga, with 1 N at 2.14 Å and 3 P at 2.41 Å. Those two atoms are 2.14 Å apart.", "point_group": "C3v", "atoms_Å": {"N#1": "0.000 0.000 0.000", "Ga#2": "-1.135 1.221 1.135", "Ga#3": "1.220 -1.136 1.135", "Ga#4": "-1.135 -1.135 -1.220", "Zn#5": "1.235 1.235 -1.235"}, "largest_force_left_eV/Å": 0.007}, "electrons_in_r²SCAN": {"net_spin_μB": 0, "least_gap_within_one_spin_at_the_k_point_eV": 1.98, "energies_of_other_net_spins_above_it_unrelaxed_with_64_sites_and_one_k_point_eV": {"2 μB": 2.07}}, "top_of_the_host's_phonon_bands_in_r²SCAN": "398 cm⁻¹, from the force constants of a perfect cell of 216 sites. Those lack the long-range field of the longest longitudinal optical waves, which may lie higher, or in a gap. Without that field a gap among the optical bands can also close, and a mode in it then isn't listed.", "local_modes": [{"r²SCAN_wavenumber_cm⁻¹": 522, "degeneracy": 2, "split_in_this_cell_into_cm⁻¹": [523, 522], "lies": "31% above the host's phonon bands", "shares_of_its_kinetic_energy": {"N#1": 0.92}, "isotopes_in_r²SCAN": [{"change": "¹⁵N in place of ¹⁴N at N#1", "wavenumber_cm⁻¹": 506, "shift_cm⁻¹": -16.3}], "by_method_with_64_sites_and_one_k_point_cm⁻¹": {"r²SCAN": 523, "HSE06": 534, "PBEsol": 508, "RPBE": 514}, "methods'_range_as_%_of_their_mean": 5.0}, {"r²SCAN_wavenumber_cm⁻¹": 442, "degeneracy": 1, "lies": "11% above the host's phonon bands", "shares_of_its_kinetic_energy": {"N#1": 0.84}, "moves_for_a_longest_of_1": {"N#1": "-0.58 -0.58 0.58", "Ga#2": "0.04 0.00 -0.04", "Ga#3": "0.00 0.04 -0.04", "Ga#4": "0.04 0.04 0.00"}, "changes_of_bonds_with_those_moves": {"N#1–Ga#3": -0.34, "N#1–Ga#4": -0.34, "N#1–Ga#2": -0.34, "N#1–Zn#5": 1.04}, "direction_of_N#1's_move": "0° from a ⟨111⟩ direction", "isotopes_in_r²SCAN": [{"change": "¹⁵N in place of ¹⁴N at N#1", "wavenumber_cm⁻¹": 430, "shift_cm⁻¹": -12.3}], "by_method_with_64_sites_and_one_k_point_cm⁻¹": {"r²SCAN": 443, "HSE06": 448, "PBEsol": 440, "RPBE": 448}, "methods'_range_as_%_of_their_mean": 1.8}], "light_atoms_in_r²SCAN": [{"atom": "N#1", "neighbours_Å": {"Ga#3": 2.017, "Ga#4": 2.017, "Ga#2": 2.017, "Zn#5": 2.139}, "principal_axes": [{"axis": "0.39 0.42 0.82", "force_constant_eV/Å²": 13.2, "own_wavenumber_cm⁻¹": 506, "quartiles_cm⁻¹": [520, 520, 520]}, {"axis": "0.72 -0.70 0.02", "force_constant_eV/Å²": 13.2, "own_wavenumber_cm⁻¹": 505, "quartiles_cm⁻¹": [520, 520, 520]}, {"axis": "0.58 0.58 -0.58", "force_constant_eV/Å²": 9.24, "own_wavenumber_cm⁻¹": 424, "quartiles_cm⁻¹": [440, 440, 440]}]}], "bonds_by_method_with_64_sites_and_one_k_point_Å": {"mean from N#1 to Ga#3, Ga#4 and Ga#2": {"r²SCAN": 2.017, "HSE06": 2.008, "PBEsol": 2.014, "RPBE": 2.023}}, "host_crystal": {"primitive_cell_Å": ["2.7260 -2.7260 0.0000", "-2.7260 0.0000 -2.7260", "2.7260 2.7260 0.0000"], "supercell_matrices": {"64 sites": [[-2, -4, -2], [-2, 0, 2], [-2, 0, -2]]}}, "run_times": ["r²SCAN relaxation, force constants and local modes, in VASP, in the small cell, on a 2×2×2 k-mesh (64 atoms): 2,849 s on 32 vCPUs (AMD EPYC).", "r²SCAN relaxation and displacements, in VASP, in the small cell (64 atoms): 1,289 s on 16 vCPUs (AMD EPYC).", "HSE06 relaxation and displacements, in VASP, in the small cell (64 atoms): 1,282 s on 32 vCPUs (Intel Xeon).", "PBEsol relaxation and displacements, in VASP, in the small cell (64 atoms): 421 s on 16 vCPUs (AMD EPYC).", "RPBE relaxation and displacements, in VASP, in the small cell (64 atoms): 505 s on 16 vCPUs (AMD EPYC).", "r²SCAN single point at another spin, in VASP, in the small cell (64 atoms): 185 s on 16 vCPUs (AMD EPYC)."]}